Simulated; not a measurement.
{"formula": "Ba3As2O6", "space_group": "P-1", "property": "effective masses", "method": {"name": "r²SCAN without spin–orbit coupling or phonons, as the bare bands' conductivity masses, averaged over each edge's carriers at 300 K", "program": "The DFT code and BoltzTraP2 26.3.1", "known_error": "We have no test on bands as narrow as its holes', whose masses depend strongly on the functional, and whose real carriers often hop as small polarons, while in our tests the electrons' masses of 12 semiconductors were 8% off HSE06's."}, "notes": ["A carrier's mass is the harmonic mean over directions.", "The distance to the next band is the least at one k-point, among the states within 0.1 eV of the edge.", "A density-of-states mass gives the effective density of states at 300 K, and can lie under the conductivity mass where a band isn't parabolic.", "Coordinates of k are in the reciprocal axes of the conventional cell.", "The remaining notes are on the crystal's structure and ground state.", "The gap in r²SCAN is typically 20 to 30% too narrow, by our tests."], "structure": {"cell": {"a": 5.894, "b": 9.458, "c": 12.13, "alpha": 104.24, "beta": 90.29, "gamma": 107.35}, "sites": [["Ba", "1a", 0, 0, 0], ["Ba", "2i", 0.1362, 0.2803, 0.7954], ["Ba", "2i", 0.2296, 0.3894, 0.2065], ["Ba", "2i", 0.3932, 0.7867, 0.4595], ["Ba", "2i", 0.4888, 0.9705, 0.8018], ["As", "2i", 0.0387, 0.0838, 0.3677], ["As", "2i", 0.2394, 0.5003, 0.5978], ["As", "2i", 0.3231, 0.6663, 0.9966], ["O", "2i", 0.0148, 0.5651, 0.3288], ["O", "2i", 0.0338, 0.0842, 0.2195], ["O", "2i", 0.0851, 0.7451, 1.0012], ["O", "2i", 0.2111, 0.9576, 0.3575], ["O", "2i", 0.2559, 0.0374, 0.6384], ["O", "2i", 0.373, 0.6777, 0.1415], ["O", "2i", 0.3673, 0.6942, 0.6757], ["O", "2i", 0.4212, 0.414, 0.6571], ["O", "2i", 0.4363, 0.1752, 0.0189]], "relaxed_in": "r²SCAN", "starting_structure": "a guess, made by putting other elements into another crystal's structure, and relaxing or resizing it with learned potentials"}, "values": {"electron_mass_mₑ": 2.6, "electron_masses_by_direction_mₑ": {"at 18° from [110]": 1.8, "at 10° from [1−10]": 2.0, "at 5° from the normal to the ab plane": 8.0}, "electron_density_of_states_mass_mₑ": 3.8, "effective_density_of_conduction_states_at_300_K_per_cm3": 1.9e+20, "conduction_bottom_at": "near k = (0.29, 0.31, −0.04)", "distance_to_the_next_conduction_band_eV": 0.08, "hole_mass_mₑ": 12, "hole_masses_by_direction_mₑ": {"at 11° from [111]": 7.7, "at 9° from [01−1]": 12, "at 12° from a": 27}, "hole_density_of_states_mass_mₑ": 7.1, "effective_density_of_valence_states_at_300_K_per_cm3": 4.8e+20, "valence_top_at": "zone-boundary point k = (0.5, −0.5, 0.5)", "distance_to_the_next_valence_band_eV": 0.06}, "ground_state": {"method": "r²SCAN", "program": "dft", "energy_above_hull_meV_per_atom": 0, "magnetic_order": "none"}, "run_times": {"this_property": ["r²SCAN single point with band energies, 6 runs (33 atoms, 16 k-points): from 8 s (bands at 1 k-point) to 2.0 min (bands at 320 k-points) on 16 vCPUs (AMD EPYC), summing to 6.3 min.", "BoltzTraP2, band interpolation and Boltzmann transport (33 atoms, 8 bands, 568 irreducible k-points): 6 s on 4 vCPUs (AMD EPYC).", "Together these used 1.7 vCPU-hours."]}}